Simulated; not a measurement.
{"series": "Au in amorphous films", "what_changes": "the film", "about": "These values are gathered from the members' own records, and the series may have further members that aren't given here. A pair of members is compared in the methods that have both. The methods disagree on it if two put it in opposite orders, each by more than any stated margin, and it's otherwise too close to tell if one is within that margin. Signs are counted likewise. A percentage is null where the mean size is within the margin. Agreement between methods doesn't show that they're right.", "quantities": [{"quantity": "the energy of solution from its own crystal, at the stablest charge with the Fermi level at mid-gap, in eV", "methods_and_checks": ["Plane-wave PAW DFT, at Γ, as means over one to four periodic amorphous cells. The cells were quenched by a learned potential, or built by bond switching with an assumed chemistry and annealed by one, and then relaxed by DFT. r²SCAN found the structures. The other methods are single points at its lowest sites and its one or two highest tops, and may themselves prefer others. DD-PBE0 is PBE0 with 1/ε∞ of exact exchange. The guest is one added atom, and a charge is the whole cell's. No energy of solution was checked against a measurement. Mid-gap is at another absolute energy in each film. A missed site leaves an energy too high, most often for a metal that reacts with the film."], "members": [{"member": "amorphous AlN", "r²SCAN": 2.01, "r²SCAN+rVV10": 1.91, "PBEsol": 1.6}, {"member": "amorphous Al₂O₃", "r²SCAN": 2.45, "r²SCAN+rVV10": 2.3, "PBEsol": 2.25}, {"member": "amorphous Al₂SiO₅", "r²SCAN": 2.04, "r²SCAN+rVV10": 1.94, "PBEsol": 2.07}, {"member": "amorphous Al₃O₃N", "r²SCAN+rVV10": 2.06}, {"member": "amorphous As₂Se₃", "note": "Its charge is −1. r²SCAN's cells give 0.06 and 0.05. No lower charge than the stablest was tried. Some have doubts on their site or state.", "r²SCAN": 0.05, "r²SCAN+rVV10": 0.04, "PBEsol": 0.1}, {"member": "amorphous CaMgSi₂O₆", "r²SCAN": 1.91, "r²SCAN+rVV10": 1.79, "PBEsol": 1.94}, {"member": "amorphous Ga₂O₃", "note": "Its charge is +1. r²SCAN's cells give 0.36 and 0.41.", "r²SCAN": 0.38, "PBEsol": 0.38}, {"member": "amorphous GeO₂", "r²SCAN": 1.33, "r²SCAN+rVV10": 1.35, "PBEsol": 1.5}, {"member": "amorphous GeSe", "note": "Its charge is −1. r²SCAN's cells give -0.19 and 0.24. No lower charge than the stablest was tried.", "r²SCAN": 0.03, "r²SCAN+rVV10": -0.01, "PBEsol": -0.11}, {"member": "amorphous GeSe₂", "note": "Its charge is −1 in r²SCAN and r²SCAN+rVV10; +1 in PBEsol. r²SCAN's cells give 0.37, 0.23 and 0.14. No lower charge than the stablest was tried. Some have doubts on their site or state.", "r²SCAN": 0.25, "r²SCAN+rVV10": 0.27, "PBEsol": 0.26}, {"member": "amorphous Ge₂As₃Se₅", "note": "Its charge is −1 in r²SCAN and r²SCAN+rVV10; +1 in PBEsol. r²SCAN's cells give 0.41 and 0.24. No lower charge than the stablest was tried. Some have doubts on their site or state.", "r²SCAN": 0.33, "r²SCAN+rVV10": 0.3, "PBEsol": 0.2}, {"member": "amorphous HfAl₂O₅", "note": "Some have doubts on their site or state.", "r²SCAN": 1.86, "r²SCAN+rVV10": 1.72, "PBEsol": 1.82}, {"member": "amorphous HfO₂", "note": "Some have doubts on their site or state.", "r²SCAN": 1.85, "r²SCAN+rVV10": 1.65}, {"member": "amorphous HfSiO₄", "r²SCAN": 1.67, "r²SCAN+rVV10": 1.59, "PBEsol": 1.85}, {"member": "amorphous Hf₂Si₂O₅N₂", "note": "No lower charge than the stablest was tried. Some have doubts on their site or state.", "r²SCAN": 1.64, "r²SCAN+rVV10": 1.5, "PBEsol": 1.67}, {"member": "amorphous InGaZnO₄", "note": "Its charge is +1. r²SCAN's cells give 0.62, 0.39 and 0.21.", "r²SCAN": 0.4, "PBEsol": 0.31}, {"member": "amorphous LaAlO₃", "r²SCAN": 1.73, "r²SCAN+rVV10": 1.59, "PBEsol": 1.66}, {"member": "amorphous La₂Hf₂O₇", "r²SCAN": 1.59, "r²SCAN+rVV10": 1.41, "PBEsol": 1.6}, {"member": "amorphous La₂O₃", "note": "Its charge is −1. r²SCAN's cells give 0.87, 0.89 and 0.64. No lower charge than the stablest was tried. Some have doubts on their site or state.", "r²SCAN": 0.8, "r²SCAN+rVV10": 0.73}, {"member": "amorphous La₂Si₂O₇", "note": "Some have doubts on their site or state.", "r²SCAN+rVV10": 1.04, "PBEsol": 1.27}, {"member": "amorphous MgAl₂O₄", "r²SCAN": 2.59, "r²SCAN+rVV10": 2.46, "PBEsol": 2.39}, {"member": "amorphous MgSiO₃", "note": "Some have doubts on their site or state.", "r²SCAN": 1.53, "r²SCAN+rVV10": 1.44, "PBEsol": 1.59}, {"member": "amorphous Na₂Si₂O₅", "r²SCAN": 1.59, "r²SCAN+rVV10": 1.53, "PBEsol": 1.72}, {"member": "amorphous Nb₂O₅", "note": "Its charge is +1. r²SCAN's cells give 0.74 and 0.66. Some have doubts on their site or state.", "r²SCAN": 0.7, "PBEsol": 0.9}, {"member": "amorphous Sc₂O₃", "r²SCAN": 1.9, "r²SCAN+rVV10": 1.78, "PBEsol": 1.66}, {"member": "amorphous SiBCN with 8% H", "note": "Some have doubts on their site or state.", "r²SCAN": 0.55}, {"member": "amorphous SiOCN with 11% H", "note": "No lower charge than the stablest was tried.", "r²SCAN": 1.64, "r²SCAN+rVV10": 1.69, "PBEsol": 1.89}, {"member": "amorphous SiO₂", "r²SCAN": 3.04, "r²SCAN+rVV10": 3.02, "PBEsol": 3.2}, {"member": "amorphous SiO₂ of low density", "note": "Its charge is +1. r²SCAN's cells give 3.20 and 2.98.", "r²SCAN": 3.09, "r²SCAN+rVV10": 3.07, "PBEsol": 3.24}, {"member": "amorphous SiO₂ of ordinary density, built by bond switching", "note": "Its charge is 0 in r²SCAN and r²SCAN+rVV10; +1 in PBEsol. r²SCAN's cells give 3.06 and 3.07.", "r²SCAN": 3.07, "r²SCAN+rVV10": 3.1, "PBEsol": 3.33}, {"member": "amorphous SiO₂ with one OH group to six Si", "r²SCAN": 2.64, "r²SCAN+rVV10": 2.59, "PBEsol": 2.79}, {"member": "amorphous SiOₓ with x = 1.5", "note": "No lower charge than the stablest was tried. The search found the cell lower at mid-gap at charge 0, which has no value.", "r²SCAN+rVV10": 1.97, "PBEsol": 2.07}, {"r²SCAN": 2.73, "r²SCAN+rVV10": 2.72, "PBEsol": 2.79}, {"member": "amorphous Si₂N₂O", "note": "No lower charge than the stablest was tried.", "r²SCAN": 1.61, "r²SCAN+rVV10": 1.55, "PBEsol": 1.73}, {"member": "amorphous Si₃N₄", "note": "No lower charge than the stablest was tried. Some have doubts on their site or state.", "r²SCAN": 1.97, "r²SCAN+rVV10": 1.86, "PBEsol": 1.93}, {"member": "amorphous Si₄O₅N₂", "note": "Its charge is −1. r²SCAN's cells give 2.05 and 1.20. No lower charge than the stablest was tried.", "r²SCAN+rVV10": 1.65}, {"member": "amorphous SrTiO₃", "r²SCAN": 1.43, "r²SCAN+rVV10": 1.34, "PBEsol": 1.37}, {"member": "amorphous Ta₂O₅", "note": "Some have doubts on their site or state.", "r²SCAN": 1.27, "r²SCAN+rVV10": 1.15, "PBEsol": 1.38}, {"member": "amorphous Ta₃N₅", "note": "Its charge is +1. r²SCAN's cells give -0.17 and 0.52.", "r²SCAN": 0.17, "r²SCAN+rVV10": -0.02, "PBEsol": 0.02}, {"member": "amorphous TeO₂", "r²SCAN": 1.52, "r²SCAN+rVV10": 1.42, "PBEsol": 1.39}, {"member": "amorphous TiO₂", "note": "Its charge is +1. r²SCAN's cells give 0.45, 0.85 and 0.89.", "r²SCAN": 0.73, "PBEsol": 0.9}, {"member": "amorphous TiSi₂O₆", "PBEsol": 1.4}, {"member": "amorphous WO₃", "note": "Its charge is +2 in r²SCAN; +3 in r²SCAN+rVV10 and PBEsol. r²SCAN's cells give -0.18 and -0.59. Some have doubts on their site or state.", "r²SCAN": -0.38, "r²SCAN+rVV10": -0.09, "PBEsol": 0.01}, {"member": "amorphous Y₂O₃", "note": "Its charge is +1. r²SCAN's cells give 1.59. Some have doubts on their site or state. Cell 1 partly crystallised and is left out, though other metals' means in this film may include it.", "r²SCAN": 1.59, "r²SCAN+rVV10": 1.43, "PBEsol": 1.42}, {"member": "amorphous Y₂Si₂O₇", "r²SCAN": 1.56, "r²SCAN+rVV10": 1.42}, {"member": "amorphous ZnSnO₃", "note": "Its charge is +1. r²SCAN's cells give 1.09 and 0.56.", "r²SCAN": 0.83, "r²SCAN+rVV10": 0.65, "PBEsol": 0.63}, {"member": "amorphous Zn₂SiO₄", "r²SCAN+rVV10": 0.88}, {"member": "amorphous ZrO₂", "r²SCAN": 1.63, "r²SCAN+rVV10": 1.47}, {"member": "amorphous ZrSiO₄", "r²SCAN": 1.23}, {"member": "amorphous Zr₂Al₂O₇", "r²SCAN": 2.65, "r²SCAN+rVV10": 2.52, "PBEsol": 2.45}, {"member": "amorphous silicon oxycarbide with 9% C and no H", "note": "No lower charge than the stablest was tried.", "r²SCAN": 2.03, "r²SCAN+rVV10": 2.12, "PBEsol": 2.4}, {"member": "amorphous sp²-bonded BN", "note": "No lower charge than the stablest was tried. Some have doubts on their site or state.", "r²SCAN+rVV10": 1.02, "PBEsol": 1.23}, {"member": "borophosphosilicate glass with three B and two P to 14 Si", "r²SCAN": 2.4, "PBEsol": 2.51}, {"member": "borosilicate glass with four B to 15 Si", "note": "Its charge is +1. r²SCAN's cells give 3.08 and 3.03.", "r²SCAN": 3.06, "r²SCAN+rVV10": 3.04, "PBEsol": 3.25}, {"member": "densified amorphous SiO₂", "r²SCAN": 3.08, "r²SCAN+rVV10": 3.0, "PBEsol": 3.21}, {"member": "fluorosilicate glass (SiOF) with 7% F", "note": "Its charge is 0 in r²SCAN; +1 in r²SCAN+rVV10 and PBEsol. r²SCAN's cells give 3.05, 3.08 and 3.06.", "r²SCAN": 3.06, "r²SCAN+rVV10": 3.08, "PBEsol": 3.27}, {"member": "hydrogenated amorphous carbon (a-C:H) with 36% H", "note": "Some have doubts on their site or state.", "r²SCAN+rVV10": 2.14, "PBEsol": 2.41}, {"member": "hydrogenated amorphous silicon carbide (SiC:H) with 42% H", "note": "No lower charge than the stablest was tried.", "r²SCAN": 1.56, "PBEsol": 1.58}, {"member": "hydrogenated amorphous silicon carbonitride (SiCN:H) with 21% H", "note": "Its charge is 0 in r²SCAN and r²SCAN+rVV10; +1 in PBEsol. r²SCAN's cells give 0.23 and 0.58. Some have doubts on their site or state.", "r²SCAN": 0.41}, {"member": "hydrogenated amorphous silicon carbonitride (SiCN:H) with 39% H", "note": "No lower charge than the stablest was tried.", "r²SCAN": 1.09, "PBEsol": 1.22}, {"member": "hydrogenated amorphous silicon nitride (SiN:H) with 20% H", "note": "No lower charge than the stablest was tried. Some have doubts on their site or state.", "PBEsol": 1.34}, {"member": "hydrogenated amorphous silicon, with 10% H", "note": "Its charge is −1. r²SCAN's cells give -0.60, 0.03 and -0.93. No lower charge than the stablest was tried.", "r²SCAN": -0.5, "r²SCAN+rVV10": -0.51, "PBEsol": -0.51}, {"member": "organosilicate glass (SiCOH) with CH₂ as a quarter of its bridges", "note": "No lower charge than the stablest was tried.", "r²SCAN": 2.47, "r²SCAN+rVV10": 2.59, "PBEsol": 2.64}, {"member": "organosilicate glass (SiCOH) with one methyl group to each Si", "r²SCAN": 2.81, "r²SCAN+rVV10": 2.9, "PBEsol": 3.0}, {"member": "organosilicate glass (SiCOH) with one methyl group to three Si", "note": "Some have doubts on their site or state.", "r²SCAN": 2.91, "r²SCAN+rVV10": 2.89}, {"member": "phosphosilicate glass with one P to eight Si", "r²SCAN": 2.56, "r²SCAN+rVV10": 2.51, "PBEsol": 2.72}, {"member": "silicon-rich hydrogenated amorphous silicon nitride (SiN:H) with 13% H", "note": "No lower charge than the stablest was tried.", "r²SCAN+rVV10": 1.09, "PBEsol": 1.2}]}, {"quantity": "the energy of solution from the free atom, at the stablest charge with the Fermi level at mid-gap, in eV", "methods_and_checks": ["Plane-wave PAW DFT, at Γ, as means over one to four periodic amorphous cells. The cells were quenched by a learned potential, or built by bond switching with an assumed chemistry and annealed by one, and then relaxed by DFT. r²SCAN found the structures. The other methods are single points at its lowest sites and its one or two highest tops, and may themselves prefer others. DD-PBE0 is PBE0 with 1/ε∞ of exact exchange. The guest is one added atom, and a charge is the whole cell's. No energy of solution was checked against a measurement. Mid-gap is at another absolute energy in each film. A missed site leaves an energy too high, most often for a metal that reacts with the film."]}]}